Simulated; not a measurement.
{"formula": "CuAl5Te8", "space_group": "C2", "property": "Bader charges", "method": {"name": "r²SCAN+rVV10, with Bader's analysis of the density", "program": "our DFT code", "known_error": "In our tests on over 100 crystals, our DFT code's and VASP's mean charges of an element differed by 0.01 e in the median, and by about 0.3 e at most, in perchlorates, where our DFT code's match a calculation with all the electrons."}, "notes": ["Sites are numbered by element in the order of the structure's list, and are given only where an element's atoms differ by 0.05 e or more.", "A Bader charge is not an oxidation state: in a salt it's usually smaller, and in an alloy it also counts how the atoms share the space.", "Our own script averages the atoms' charges, and gives any maximum of the density on a bond between two like atoms of a non-metal or metalloid to those atoms.", "The values leave out spin–orbit coupling.", "The remaining notes are on the crystal's structure and ground state.", "r²SCAN+rVV10 puts Cu's and Ag's filled d levels too high, so such a compound's gap is typically 0.6 to 1.1 eV too narrow, and can close.", "With spin–orbit coupling a gap in r²SCAN+rVV10 is usually too narrow, so it needn't be nearer the real one than the gap without."], "structure": {"cell": {"a": 8.445, "b": 11.824, "c": 8.45, "beta": 89.91}, "sites": [["Cu", "2a", 0, 0, 0], ["Al", "2a", 0, 0.488, 0], ["Al", "2b", 0, 0.0107, 0.5], ["Al", "2b", 0, 0.499, 0.5], ["Al", "4c", 0.237, 0.2493, 0.7545], ["Te", "4c", 0.009, 0.6318, 0.7524], ["Te", "4c", 0.0194, 0.1299, 0.2441], ["Te", "4c", 0.243, 0.8686, 0.9879], ["Te", "4c", 0.2466, 0.8678, 0.5146]], "relaxed_in": "r²SCAN+rVV10", "starting_structure": "a guess, made by putting other elements into another crystal's structure, and relaxing or resizing it with learned potentials"}, "values": {"mean_charges_e": {"Cu": 0.21, "Al": 1.97, "Te": -1.26}, "charges_of_unlike_sites_e": {"Te1": -1.33, "Te2": -1.18, "Te3": -1.17, "Te4": -1.34}, "mean_basin_volumes_Å3": {"Cu": 17.0, "Al": 8.7, "Te": 45.2}}, "ground_state": {"method": "r²SCAN+rVV10", "program": "our DFT code", "energy_above_hull_meV_per_atom": 0, "magnetic_order": "none"}, "run_times": {"this_property": ["Our DFT code, r²SCAN+rVV10 single point with Bader charges (14 atoms, 5×5×5 k-mesh): 28 s on 16 vCPUs (AMD EPYC)."]}}